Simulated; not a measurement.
{"property": "ideal shear strength", "host": "BAs", "host_structure": "zinc-blende", "load": "shear on (1 1 0) along [1 -1 0]", "series": ["Ideal strengths of zinc-blende BAs", "The ideal strength of zinc-blende crystals in shear on (1 1 0) along [1 -1 0]"], "definition": "The crystal's (1 1 0) planes, whose normal is z, are sheared evenly towards [1 -1 0], which is x, with its atoms and the other five stresses relaxed. The ideal strength is the first peak of the true stress against the engineering strain, along a path that keeps the cell's periodicity and the symmetry that the load leaves. It is an upper bound for a crystal with no defects, and real ones usually fail far below it.", "method": "r²SCAN, PBEsol and RPBE each relaxed the crystal and followed its own path, in VASP 6.6.1 (a patched build), in a cell of 2 atoms with 10,648 k-points and Gaussian smearing of 0.1 eV. All values are from plane waves to 600 eV and the PAW datasets B_GW and As_d. Stresses were corrected for the basis's Pulay stress. An optimiser of ours relaxed whatever the load's symmetry leaves free, until what was left should change the stress by about 1% or 0.02 GPa, though a point, even the peak, can be some 6% high where the crystal is about to give way. The highest point was then nudged, within that symmetry, and relaxed again more tightly. A fall of under 2% or 0.03 GPa isn't counted as a peak. The peak is the highest calculated point, so its strain can be off by half a step, and its stress can be about 2% low. HSE06 is a single point at r²SCAN's peak, on 216 k-points. Its stress is the slope of its energy along that path, with r²SCAN's change to the finer mesh added, so it only estimates its own peak. The runs had no spin, and at the highest stress a start from parallel moments found no lower state. r²SCAN's path was tested near its highest stress, and further back if it was unstable there. The test took the phonons by finite displacements (Phonopy), at the 16 wavevectors of a supercell of 32 atoms with 96 k-points, and long waves in every direction from the elastic constants under that stress. It misses instabilities at other wavevectors, and any that has healed by that strain. Wavevectors are in the conventional cell's reciprocal vectors. Gaps are those on the k-mesh. There is no spin–orbit coupling, zero-point motion or temperature.", "known_errors": "On the cases calculated so far, the main method missed its check against published measurements, most of them taken from abstracts or at second hand: a crystal's lowest limit in shear differed from the stress at an indenter's first pop-in by 38% (1.9 GPa) at the median of 22 crystals, and was the higher in 12, and the order was right in 83% of the pairs whose measurements differ by over 30%. In a sample of cases, a finer k-mesh with less smearing moved most peaks by under 1%, but several metals' by up to 7%. Where a curve pauses, the mesh can also decide whether that pause counts as the first peak, and so change the value severalfold. Single points in a second code, our DFT code, on the same structures gave most peak stresses within 2%, and all over 1 GPa within 6%. Where PBEsol's peak was estimated in the same way as HSE06's, as a test, it missed that functional's own by 1% at the median, but by over 10% in a few cases.", "doubts": ["Some of these results are doubtful; see the notes after them."], "peak_stress_GPa": {"r2SCAN": 25.6, "PBEsol": 21.9, "RPBE": 22.1, "HSE06": 25.8}, "agreement": "The methods span 3.9 GPa, or 16% of their mean size.", "strain_at_the_peak_percent": {"r2SCAN": 42.0, "PBEsol": 38.5, "RPBE": 38.5}, "how_the_path_ends": {"r2SCAN, PBEsol and RPBE": "The stress passes through a smooth peak."}, "earlier_instability": "In r²SCAN no tested phonon or long wave is clearly unstable at a strain of 35.0%, where the stress is 97% of its highest.", "peak_stress_over_modulus_under_this_load_r2SCAN": 0.231, "unstrained_crystal": {"space_group": "F-43m (216)", "conventional_cell_to_which_the_indices_refer": {"r2SCAN": {"a_ang": 4.786}, "PBEsol": {"a_ang": 4.767}, "RPBE": {"a_ang": 4.839}}, "modulus_under_this_load_from_the_elastic_constants_r2SCAN_GPa": 111, "the_same_from_a_parabola_through_the_path's_first_three_points_r2SCAN_GPa": 111, "structure_r2SCAN": {"cell_ang": [[-1.692, -2.393, 1.692], [1.692, -2.393, 1.692], [0.0, 0.0, 3.384]], "atoms_ang": ["B 0.000 0.000 0.000", "As 0.000 -1.196 1.692"]}}, "path_r2SCAN": {"columns": ["strain_percent", "stress_GPa", "energy_meV_per_atom", "volume_change_percent", "strain_along_z_percent", "the_B–As_bond_that_stretches_most_ang", "gap_eV"], "rows": ["0.0 | 0.0 | 0.0 | 0.0 | 0.0 | 2.072 | 1.37", "1.4 | 1.55 | 0.9 | 0.0 | 0.0 | 2.073 | 1.2", "3.5 | 3.87 | 5.8 | 0.0 | 0.0 | 2.073 | 0.94", "7.0 | 7.66 | 23.1 | 0.0 | -0.1 | 2.076 | 0.51", "10.5 | 11.3 | 51.8 | 0.0 | -0.3 | 2.08 | 0.08", "14.0 | 14.6 | 91.3 | 0.0 | -0.5 | 2.085 | 0.0", "17.5 | 17.3 | 140.6 | -0.2 | -1.0 | 2.091 | 0.0", "21.0 | 19.6 | 198.1 | -0.3 | -1.5 | 2.099 | 0.0", "24.5 | 21.4 | 262.9 | -0.5 | -2.1 | 2.107 | 0.0", "28.0 | 22.8 | 333.4 | -0.9 | -3.0 | 2.115 | 0.0", "31.5 | 24.0 | 408.7 | -1.3 | -3.9 | 2.124 | 0.0", "35.0 | 24.8 | 487.8 | -1.7 | -4.9 | 2.134 | 0.0", "38.5 | 25.5 | 570.0 | -2.1 | -5.9 | 2.147 | 0.0", "42.0 | 25.6 | 654.2 | -2.6 | -7.1 | 2.16 | 0.0", "45.5 | 25.5 | 738.8 | -3.1 | -8.3 | 2.175 | 0.0", "49.0 | 24.7 | 822.8 | -3.6 | -9.5 | 2.191 | 0.0"]}, "tests_of_stability_r2SCAN": {"columns": ["strain_percent", "lowest_phonon", "stiffness_of_the_softest_long_wave_GPa"], "rows": ["35.0 | 3.85 THz at q = (0, 0.5, -0.5) | 11.1"]}, "path_PBEsol_strain_percent_and_stress_GPa": "0.0 0.0; 1.4 1.45; 3.5 3.6; 7.0 7.13; 10.5 10.4; 14.0 13.3; 17.5 15.7; 21.0 17.5; 24.5 18.9; 28.0 20.0; 31.5 20.9; 35.0 21.4; 38.5 21.9; 42.0 21.9; 45.5 21.4", "path_RPBE_strain_percent_and_stress_GPa": "0.0 0.0; 1.4 1.41; 3.5 3.5; 7.0 6.92; 10.5 10.2; 14.0 13.2; 17.5 15.6; 21.0 17.6; 24.5 19.2; 28.0 20.3; 31.5 21.2; 35.0 21.7; 38.5 22.1; 42.0 22.0; 45.5 21.7; 49.0 20.8", "at_the_highest_stress_r2SCAN": {"space_group": "C2 (5)", "stresses_xx_yy_zz_yz_xz_xy_GPa_tension_positive": [-0.01, -0.01, -0.02, 0.0, 25.6, 0.0], "bonds_in_the_cell_with_their_lengths_unstrained_and_here_ang": ["2 B–As: 2.07 to 2.16", "2 B–As: 2.07 to 2.09"], "structure": {"cell_ang": [[-0.898, -2.639, 1.572], [2.319, -2.639, 1.572], [1.421, 0.0, 3.145]], "atoms_ang": ["B 0.000 -0.010 0.000", "As 0.711 -1.309 1.572"]}}, "gaps_there_on_HSE06's_mesh_eV": {"HSE06": 0.0, "r2SCAN": 0.0}, "notes_on_the_results": {"doubts": ["HSE06's estimate is rough, since on its coarser k-mesh the same estimate of r²SCAN's own stress is 5% off.", "The peak is far out, so a distortion that the path forbids may well set in much earlier."]}, "run_times": ["r²SCAN relaxation of the crystal, in VASP (2 atoms): 215 s on 16 vCPUs (AMD EPYC).", "r²SCAN relaxations along the path, in VASP, 3 runs (2 atoms): 735 to 1,391 s each on 16 vCPUs (AMD EPYC).", "r²SCAN single point at the peak, and a trial of moments, in VASP (2 atoms): 685 s on 16 vCPUs (AMD EPYC).", "HSE06 single point at the peak, in VASP (2 atoms): 262 s on 32 vCPUs (Intel Xeon).", "r²SCAN single point at the peak, in VASP (2 atoms): 25 s on 16 vCPUs (AMD EPYC).", "r²SCAN phonons and stiffness of the unstrained crystal, in VASP (32 atoms): 1,911 s on 32 vCPUs (AMD EPYC).", "r²SCAN phonons and stiffness of the strained crystal, in VASP (32 atoms): 4,614 s on 32 vCPUs (AMD EPYC).", "PBEsol relaxation of the crystal, in VASP (2 atoms): 19 s on 16 vCPUs (Intel Xeon).", "PBEsol relaxations along the path, in VASP (2 atoms): 1,265 s on 16 vCPUs (AMD EPYC).", "RPBE relaxation of the crystal, in VASP (2 atoms): 25 s on 16 vCPUs (AMD EPYC).", "RPBE relaxations along the path, in VASP, 2 runs (2 atoms): 855 to 1,310 s each on 16 vCPUs (AMD EPYC, Intel Xeon)."]}